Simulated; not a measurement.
{"material": "amorphous Ge₂₂Ga₁₂Si₈Se₃₈.₃S₁₉.₇", "family": "chalcogenide glasses", "design": {"Ge": 22, "As": 0, "Sb": 0, "Si": 8, "Ga": 12, "chalcogens": {"Se": 66, "S": 34}}, "nominal_atomic_percent": {"Ge": 22, "Ga": 12, "Si": 8, "Se": 38.28, "S": 19.72}, "method": "One small cell of this glass, which a learned potential quenched from the melt. r²SCAN-D3 in the DFT code relaxed the atoms without spin, in a cell whose volume the potential had set, and HSE06 was run on the result. A gap lies between a cell's highest filled and lowest empty levels at Γ. The gap without tail states leaves about four orbitals per hundred atoms out of each band. The formation energy is from the elements' crystals, with no correction. The quench is many orders of magnitude faster than any real melt's, and the glass has no hydrogen or pores, so a deposited film may be denser or lighter. This composition may crystallise or unmix when it is really melted. In tests r²SCAN-D3 lowered the potential's resting cells by 20 to 75 meV/atom, so the potential's structures are approximate.", "check_against_measurements": "None of these values has been checked against measurements.", "atoms_in_the_cell": {"Ga": 10, "Ge": 18, "S": 16, "Se": 31, "Si": 6}, "shows_crystalline_order": false, "formation_energy_ev_per_atom": -0.393, "r2scan_gap_ev": 1.069, "r2scan_gap_without_tail_states_ev": 1.996, "hse06_gap_ev": 1.438, "hse06_gap_without_tail_states_ev": 2.524, "relaxation": {"converged": true, "steps": 11, "energy_change_ev": -1.126, "largest_force_left_ev_per_angstrom": 0.05}, "structure_from_the_learned_potential": {"cubic_cell_side_angstrom": 12.942, "positions_angstrom": {"Ga": [[0.069, 3.451, 7.185], [5.475, 7.766, 12.038], [8.64, 6.199, 0.301], [5.07, 7.491, 6.337], [2.871, 5.67, 0.387], [3.935, 8.513, 2.618], [5.64, 5.395, 1.906], [12.008, 0.766, 9.302], [7.684, 7.057, 9.286], [3.234, 5.84, 8.717]], "Ge": [[12.373, 12.262, 1.596], [11.108, 4.305, 1.689], [11.779, 12.812, 6.925], [9.609, 3.117, 7.807], [3.04, 2.56, 1.923], [9.428, 12.285, 3.979], [0.852, 2.479, 3.438], [8.006, 2.325, 1.618], [10.077, 3.435, 11.461], [3.683, 4.358, 5.534], [6.45, 4.468, 7.5], [10.159, 9.993, 0.312], [3.722, 10.638, 4.808], [11.821, 9.846, 4.154], [8.25, 9.342, 1.899], [6.247, 10.934, 1.85], [9.591, 10.101, 7.502], [4.314, 7.684, 9.888]], "S": [[10.867, 5.304, 10.512], [6.486, 5.823, 5.751], [1.415, 5.681, 10.089], [7.072, 4.917, 9.562], [5.06, 5.534, 12.576], [3.87, 11.704, 11.099], [3.051, 10.46, 6.93], [2.498, 9.062, 9.814], [11.482, 2.723, 0.1], [9.383, 6.988, 7.827], [2.775, 0.627, 8.306], [10.849, 6.262, 0.705], [5.795, 12.446, 8.287], [1.742, 2.887, 5.633], [11.85, 12.24, 4.032], [4.82, 9.379, 0.676]], "Se": [[12.341, 5.71, 7.129], [7.958, 3.955, 12.48], [0.471, 2.672, 9.378], [7.603, 2.61, 6.688], [9.648, 1.676, 9.845], [9.512, 10.793, 9.883], [2.775, 6.709, 6.443], [7.903, 7.911, 11.599], [0.052, 4.73, 3.067], [9.34, 12.459, 6.641], [1.615, 7.637, 0.097], [5.956, 8.593, 8.34], [10.008, 12.363, 0.908], [4.946, 1.978, 11.028], [12.276, 9.71, 1.631], [4.203, 3.696, 8.006], [12.19, 10.134, 7.577], [11.149, 2.37, 6.076], [2.073, 3.522, 12.901], [4.4, 12.902, 4.928], [9.205, 9.744, 4.108], [3.484, 6.16, 2.8], [5.532, 9.073, 4.493], [11.966, 8.314, 10.751], [5.708, 3.123, 2.56], [2.144, 9.946, 3.247], [9.359, 3.683, 3.146], [7.539, 6.87, 2.341], [3.392, 0.223, 1.337], [6.86, 12.467, 0.001], [12.85, 12.056, 10.87]], "Si": [[1.244, 7.69, 10.805], [4.741, 0.187, 12.436], [11.74, 10.389, 9.83], [4.354, 0.241, 9.68], [10.516, 5.293, 8.394], [4.016, 12.346, 7.104]]}}, "structure_relaxed_by_dft": {"cubic_cell_side_angstrom": 12.942, "positions_angstrom": {"Ga": [[12.91, 3.424, 7.01], [5.532, 7.795, 12.034], [8.733, 6.142, 0.188], [5.106, 7.509, 6.306], [2.824, 5.66, 0.381], [3.849, 8.529, 2.523], [5.679, 5.601, 1.936], [12.125, 0.726, 9.15], [7.693, 7.109, 9.258], [3.248, 5.94, 8.759]], "Ge": [[12.388, 12.223, 1.74], [11.163, 4.302, 1.609], [11.353, 12.667, 6.924], [9.574, 3.119, 7.718], [3.3, 2.648, 2.051], [9.393, 12.306, 4.075], [1.011, 2.487, 3.372], [7.995, 2.317, 1.474], [10.165, 3.374, 11.329], [3.581, 4.391, 5.534], [6.327, 4.472, 7.529], [10.25, 10.044, 0.28], [3.894, 10.698, 4.786], [11.774, 9.761, 4.246], [8.353, 9.43, 1.878], [6.258, 10.925, 1.876], [9.209, 10.059, 7.488], [4.36, 7.791, 9.878]], "S": [[10.796, 5.308, 10.419], [6.498, 5.821, 5.79], [1.474, 5.672, 10.135], [6.949, 5.021, 9.551], [5.09, 5.641, 12.649], [3.614, 11.784, 11.313], [3.148, 10.425, 6.85], [2.468, 9.069, 9.741], [11.567, 2.729, 12.921], [9.362, 7.071, 7.769], [2.829, 0.532, 8.314], [10.92, 6.299, 0.655], [5.831, 12.275, 8.546], [1.72, 2.9, 5.6], [11.809, 12.244, 4.561], [4.865, 9.341, 0.666]], "Se": [[12.262, 5.714, 6.983], [8.033, 3.913, 12.353], [0.39, 2.711, 9.23], [7.46, 2.547, 6.809], [9.7, 1.603, 9.733], [9.344, 10.653, 9.943], [2.809, 6.759, 6.447], [7.945, 7.908, 11.583], [0.06, 4.69, 3.028], [8.988, 12.519, 6.813], [1.602, 7.636, 0.09], [5.988, 8.689, 8.308], [10.018, 12.371, 1.255], [5.068, 1.891, 11.068], [12.241, 9.701, 1.74], [4.088, 3.748, 8.014], [11.836, 10.111, 7.443], [11.014, 2.302, 5.993], [2.331, 3.412, 0.015], [4.773, 12.872, 5.085], [9.215, 9.729, 4.172], [3.469, 6.195, 2.817], [5.558, 9.0, 4.409], [11.971, 8.324, 10.694], [5.803, 3.301, 2.587], [2.26, 10.172, 3.222], [9.365, 3.681, 2.999], [7.738, 6.863, 2.3], [3.565, 0.313, 1.519], [6.877, 12.237, 12.844], [12.837, 11.967, 10.649]], "Si": [[1.25, 7.683, 10.779], [4.797, 0.144, 12.549], [11.561, 10.344, 9.733], [4.305, 0.163, 9.815], [10.478, 5.351, 8.301], [4.175, 12.267, 7.214]]}}, "run_times": ["a learned potential's quench at 0.5 K/ps in LAMMPS, 4 melts to a run, 4 runs (400 atoms): 7,208 to 7,496 s each on 4 vCPUs (AMD EPYC).", "a learned potential's quench of 6 small cells in LAMMPS (81 atoms): 258 s on 4 vCPUs (AMD EPYC).", "r²SCAN-D3 relaxation, 6 runs (81 to 83 atoms): 94 to 303 s each on 16 vCPUs (Intel Xeon).", "r²SCAN-D3 single point, 6 runs (81 to 83 atoms): 13 to 29 s each on 16 vCPUs (Intel Xeon).", "HSE06 single point, 6 runs (81 to 83 atoms): 193 to 297 s each on 16 vCPUs (Intel Xeon)."]}